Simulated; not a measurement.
{"series": "Adsorption of ZrCl4 on the Cl-ended (100) faces of Si and Ge", "what_changes": "the share of Ge", "about": "These values are gathered from the members' own records, and the series may have further members that aren't given here. A pair of members is compared in the methods that have both. The methods disagree on it if two put it in opposite orders, each by more than any stated margin, and it's otherwise too close to tell if one is within that margin. Signs are counted likewise. A percentage is null where the mean size is within the margin. Agreement between methods doesn't show that they're right.", "quantities": [{"quantity": "adsorption energy, in eV", "methods_and_checks": ["Plane-wave PAW DFT, with one adsorbate in a periodic slab's cell. A learned potential proposed the poses, r²SCAN+rVV10 relaxed the best, and the other functionals took its lowest structure, which they relaxed again on metals and left as it was elsewhere, so another form may be lower in them. Each value is for the lowest structure found in which the adsorbate stays whole, counted from the clean slab and the free adsorbate, and is negative for binding. A member that reacted in every start, or in effect in its lowest structure, is missing. Reactions weren't searched for and no barrier was calculated, so a member with no remark on a lower product may be only metastable too. Members can also differ in their cell, as each one's coverage shows, and unlike surfaces in their slab's thickness and in how fully they're ended."], "members": [{"member": "Si(100)-(2×1), with one Cl on each dimer atom", "note": "0.8 per nm²; no bond to the surface; its class is unchecked against measurements", "r²SCAN+rVV10": -0.34, "rev-vdW-DF2": -0.3, "RPBE-D3": -0.29, "HSE06-D3": -0.45, "ωB97M-V": -0.39}, {"member": "Si₀.₅Ge₀.₅(100)-(2×1), with one Cl on each dimer atom", "note": "0.8 per nm²; Zr partly bonded to the surface's Cl at 3.45 Å; its class is unchecked against measurements", "r²SCAN+rVV10": -0.36, "rev-vdW-DF2": -0.31, "RPBE-D3": -0.28, "HSE06-D3": -0.47, "ωB97M-V": -0.41}, {"member": "Ge(100)-(2×1), with one Cl on each dimer atom", "note": "0.8 per nm²; Zr bonded to the surface's Cl at 2.97 Å, reaching below the outermost atoms; its class is unchecked against measurements", "r²SCAN+rVV10": -0.45, "rev-vdW-DF2": -0.3, "RPBE-D3": -0.07, "HSE06-D3": -0.58, "ωB97M-V": -0.61}], "agreement": {"margin": 0.05, "all methods": {"on_each_member's_sign": {"agree": 3, "disagree": 0}, "on_each_pair's_order": {"agree": 0, "disagree": 2, "too_close_to_tell": 1}}, "rev-vdW-DF2 against r²SCAN+rVV10": {"on_each_member's_sign": {"agree": 3, "disagree": 0}, "on_each_pair's_order": {"agree": 0, "disagree": 0, "too_close_to_tell": 3}, "mean_difference": 0.08, "mean_absolute_difference_as_percent_of_the_mean_size": 20.9, "mean_absolute_difference_in_changes_between_members_as_percent_of_their_mean_size": 100.0}, "RPBE-D3 against r²SCAN+rVV10": {"on_each_member's_sign": {"agree": 3, "disagree": 0}, "on_each_pair's_order": {"agree": 0, "disagree": 2, "too_close_to_tell": 1}, "mean_difference": 0.17, "mean_absolute_difference_as_percent_of_the_mean_size": 44.3, "mean_absolute_difference_in_changes_between_members_as_percent_of_their_mean_size": 300.0}, "HSE06-D3 against r²SCAN+rVV10": {"on_each_member's_sign": {"agree": 3, "disagree": 0}, "on_each_pair's_order": {"agree": 2, "disagree": 0, "too_close_to_tell": 1}, "mean_difference": -0.117, "mean_absolute_difference_as_percent_of_the_mean_size": 30.4, "mean_absolute_difference_in_changes_between_members_as_percent_of_their_mean_size": 18.2}, "ωB97M-V against r²SCAN+rVV10": {"on_each_member's_sign": {"agree": 3, "disagree": 0}, "on_each_pair's_order": {"agree": 2, "disagree": 0, "too_close_to_tell": 1}, "mean_difference": -0.0867, "mean_absolute_difference_as_percent_of_the_mean_size": 22.6, "mean_absolute_difference_in_changes_between_members_as_percent_of_their_mean_size": 100.0}}}]}